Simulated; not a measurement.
{"formula": "YPt2O4", "space_group": "I4_1/a", "property": "plasma frequency and Fermi velocity", "method": {"name": "r²SCAN", "program": "The DFT code and BoltzTraP2 26.3.1", "known_error": "In our tests on 28 metals, its plasma frequencies missed the measured ones by 13% in the median and were mostly too high, most of all in the magnets Fe and FeSn, at 1.7 and 2.6 times the measured."}, "notes": ["BoltzTraP2 interpolated the bands from 12008 irreducible k-points. The sums over the Fermi surface are at 300 K, without spin–orbit coupling. The plasma frequency is Drude's, unscreened. All electrons are taken to have one mean free path λ, which isn't calculated. Correlations that make electrons heavier are left out."], "values": {"plasma_frequency_eV": 3.64, "rms_fermi_velocity_1e5_m_per_s": 5.14, "resistivity_times_mean_free_path_1e-16_ohm_m2": 26.7, "lowest_plasma_frequency_eV": 0.3, "highest_plasma_frequency_eV": 4.46, "resistivity_times_mean_free_path_along_best_axis_1e-16_ohm_m2": 18.0, "resistivity_times_mean_free_path_along_worst_axis_1e-16_ohm_m2": 658}, "structure": {"origin_choice": 2, "cell": {"a": 5.781, "c": 10.075}, "sites": [["Y", "4a", 0, 0.25, 0.125], ["Pt", "8d", 0, 0, 0.5], ["O", "16f", 0.1603, 0.0602, 0.3243]], "relaxed_in": "r²SCAN", "starting_structure": "a guess, made by putting other elements into another crystal's structure, and relaxing or resizing it with learned potentials"}, "ground_state": {"method": "r²SCAN", "program": "dft", "energy_above_hull_meV_per_atom": 18, "magnetic_order": "none"}, "notes_on_the_results": {"notes": ["The plasma frequency is 4.46 eV in the ab plane and 0.30 along c, with a root mean square of 3.64. On their own k-mesh, these sums have 0.23 states per eV and atom at the Fermi level.", "The resistivity times λ is 18.0 × 10⁻¹⁶ Ω m² in the ab plane and 658 along c, with a harmonic mean of 26.7.", "The remaining notes are on the crystal's structure and ground state.", "Spin–orbit coupling takes the ground state's density of states at the Fermi level from 0.28 to 0.22 per eV per atom."]}, "run_times": {"this_property": ["r²SCAN single point with band energies, 22 runs (14 atoms, 245 k-points): from 6 s (bands at 67 k-points) to 34 s (bands at 1,334 k-points) on 16 vCPUs (AMD EPYC), summing to 8.3 min.", "BoltzTraP2, band interpolation and Boltzmann transport, 4 runs (14 atoms, 5 bands): from 5 s (476 irreducible k-points) to 14 s (1,478 irreducible k-points) on 4 vCPUs (Intel Xeon), summing to 31 s.", "BoltzTraP2, band interpolation and Boltzmann transport, 2 runs (14 atoms, 5 bands): 49 s (4,064 irreducible k-points) and 11 min (12,008 irreducible k-points) on 32 vCPUs.", "Together these used 8.4 vCPU-hours."]}}